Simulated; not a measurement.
{"material": "Fm-3m TaC(100) on Fm-3m Cs₂TeBr₆(100)", "family": "metals on semiconductors and insulators", "design": {"substrate": "Cs2TeBr6", "film": "TaC", "fit": 1}, "method": "One abrupt interface between two stoichiometric slabs in vacuum, at 0 K, with the film strained to the substrate. Indices are on the axes of each space group's standard setting. Each crystal was relaxed beforehand in r²SCAN+rVV10 in VASP. The learned potential PET-MAD ranked its faces and endings, and with D3 chose the arrangement, and but for magnetic metals and some other magnets set the film's thinning and inner displacements and each slab's far face, which DFT holds as they are. r²SCAN+rVV10 in our DFT code (PAW, 480 eV, dipole correction) relaxed up to 6 Å on each side of the interface, and the same atoms of each slab alone, for up to three pairs of endings. The values are those of the pair with the highest work of separation less the cost of its two cuts, which is the potential's less what the bare slabs gain in DFT. Band edges are those of the unstrained bulk crystals in HSE06, plus any spin–orbit shift from r²SCAN in VASP, lined up by the atoms' potentials in each slab's middle, and followed to the interface along any field there.", "check_against_measurements": {"summary": "The barriers were compared with published measurements on 249 pairs, whatever face was measured and with a pair's two barriers related by its measured gap, and were 0.45 eV off for electrons and 0.53 for holes (root mean square), with the largest misses on wide gaps. Their differences between two substrates under one metal beat predicting none, though for electrons only narrowly without the gaps of over 5 eV, but those between two metals on one substrate didn't: they were 0.44 eV off against 0.38, though 70% of those measured at 0.2 eV or more had the right sign. The works were compared with those of 62 pairs, mostly from liquid drops on ceramics or glass and then raised by 28% (the median by which the solid metals' calculated surface energies exceed their liquids' measured surface tensions), and were 0.76 J/m² too high on average, most of all on nitrides, SiC and diamond, and their differences were worse than predicting none (1.04 against 0.54 J/m²). The dipole is unchecked. Where two metals' barriers were calculated to differ by 0.65 eV or more, the measured difference was typically a third of that, so a ranking of metals is the calculation's, and may not hold in real contacts. The 25 electron barriers that were calculated at 0.6 eV or less, with 1.5 eV or more for holes, were 0.5 eV too low on average. About a fifth of the library was added after this comparison: most of its magnets, ordered alloys and semimetals, every crystal of over 24 atoms, and those with Pr, Nd or a noble gas. Eleven electron barriers with those metals, seven of them Cr's, were then 0.77 eV off, or 0.43 without Cr on BN, which was 2.2 eV too low. Three more were stopped unfinished.", "properties": {"electron barrier": {"bar": "missed, with an error in a change of substrate of 0.63 eV, against a bar of 0.40 and 1.31 for predicting no change", "least_change_taken_as_resolved": "0.65 eV"}, "hole barrier": {"bar": "missed, with an error in a change of substrate of 0.80 eV, against a bar of 0.40 and 1.71 for predicting no change", "least_change_taken_as_resolved": "0.8 eV"}}, "failed": {"a barrier's change between two metals on one substrate": "an error of 0.44 eV, against a bar of 0.40 and 0.38 for predicting no change", "work of separation": "an error in a change of 1.04 J/m², against a bar of 0.45 and 0.54 for predicting no change"}}, "warnings": ["Nothing tests how far the two crystals would react in time, or whether this interface could be grown. Other faces, endings or oxygen contents can give very different values."], "caution": "Some of these results are doubtful; see the notes after them.", "substrate": {"formula": "Cs2TeBr6", "space_group": "Fm-3m", "lattice_lengths_A": [10.878, 10.878, 10.878], "face": "(100)", "cells_in_the_ending": 1, "outer_planes_before_relaxing": "CsBr, TeBr₄ at 2.7 Å (the cut goes through a plane of Cs₂Br₂, and leaves it partly filled, with CsBr)", "on_the_relaxed_bare_face": "each element's outermost atom lies at a depth of 0.0 Å for Br, 0.4 Å for Cs and 2.7 Å for Te", "hse06_gap_eV": 2.44, "r2scan_rvv10_gap_without_spin_orbit_coupling_eV": 2.11, "spin_orbit_coupling_included": true, "bare_ionisation_energy_eV": 5.44, "bare_electron_affinity_eV": 3.0}, "film": {"formula": "TaC", "space_group": "Fm-3m", "lattice_lengths_A": [4.455, 4.455, 4.455], "face": "(100)", "cells_in_the_ending": 1, "outer_planes_before_relaxing": "TaC, TaC at 2.2 Å", "on_the_relaxed_bare_face": "each element's outermost atom lies at a depth of 0.0 Å for C and 0.2 Å for Ta", "note": "The lattice lengths are the unstrained crystal's, and the bare levels the strained film's.", "bare_work_function_eV": 3.65}, "fit": "13 cells of TaC(100) on 2 of Cs₂TeBr₆(100), with [05-1] along [001], in 118.3 Å² and 228 atoms; the film is strained by −4.2% and −4.2% in the plane and +1.1% along its normal", "values": {"electron_barrier_eV": 0.84, "hole_barrier_eV": 1.59, "work_of_separation_J_per_m2": 0.27, "shortest_distance_across_A": 2.63, "interface_dipole_eV": -0.19}, "standard_errors": {}, "definitions": {"electron_barrier_eV": "The substrate's conduction edge less the Fermi level.", "hole_barrier_eV": "The Fermi level less the substrate's valence edge.", "work_of_separation_J_per_m2": "The energy to part the interface into two relaxed slabs, with the film still strained.", "shortest_distance_across_A": "The shortest distance between an atom of the substrate and one of the film.", "interface_dipole_eV": "How far joining raises the film's levels against the substrate's, from where a common vacuum level puts them."}, "search": ["the learned potential PET-MAD, with D3's dispersion, relaxed 32 placings, and has a work of separation of 0.32 J/m² for this one", "Cs₂TeBr₆ ends, before relaxing and in one cell of its face, in CsBr, TeBr₄ at 2.7 Å (the cut goes through a plane of Cs₂Br₂, and leaves it partly filled, with CsBr)", "TaC ends, before relaxing and in one cell of its face, in TaC, TaC at 2.2 Å"], "other_endings": [], "bonding": "shortest distance across 2.63 Å (Ta–Br, the film's atom first); contacts within 1.17 times their covalent radii and 0.7 Å of both atoms' shortest: Ta–Br 1.7 per nm² at 2.63–2.77 Å, C–Cs 0.8 per nm² at 3.74 Å, Ta–Cs 3.4 per nm² at 4.03–4.15 Å", "structure": {"cell_A": [[7.692, 7.692, 0.0], [-7.692, 7.692, 0.0], [0.0, 0.0, 50.4]], "symbols": "Cs Br Te Br Br Br Br Br Cs Cs Br Te Br Br Br Br Br Cs Cs Br Te Br Br Br Br Br Cs Cs Br Te Br Br Br Br Br Cs Cs Br Te Br Br Br Br Br Cs Cs Br Te Br Br Br Br Br Cs Cs Br Te Br Br Br Br Br Cs Cs Br Te Br Br Br Br Br Cs Ta C Ta C Ta C Ta C Ta C Ta C Ta C Ta C Ta C Ta C Ta C Ta C Ta C Ta C Ta C Ta C Ta C Ta C Ta C Ta C Ta C Ta C Ta C Ta C Ta C Ta C Ta C Ta C Ta C Ta C Ta C Ta C Ta C Ta C Ta C Ta C Ta C Ta C Ta C Ta C Ta C Ta C Ta C Ta C Ta C Ta C Ta C Ta C Ta C Ta C Ta C Ta C Ta C Ta C Ta C Ta C Ta C Ta C Ta C Ta C Ta C Ta C Ta C Ta C Ta C Ta C Ta C Ta C Ta C Ta C Ta C Ta C Ta C Ta C Ta C Ta C Ta C Ta C", "substrate_atoms": 72, "positions_from_the_learned_potential_A": [[-3.85, 7.69, 7.46], [3.85, 3.85, 7.02], [-3.84, 11.54, 9.77], [1.93, 5.76, 9.83], [-1.93, 9.61, 9.82], [-5.76, 9.62, 9.83], [-1.92, 13.46, 9.82], [-3.84, 11.54, 12.47], [0.01, 3.84, 12.52], [-3.84, 7.69, 12.57], [0.0, 15.38, 12.56], [0.0, 0.0, 15.28], [-1.92, 9.61, 15.28], [1.92, 5.77, 15.28], [-1.92, 13.46, 15.28], [1.92, 1.92, 15.28], [-7.69, 7.69, 17.99], [-3.85, 7.69, 18.0], [0.0, 3.85, 18.0], [3.85, 3.85, 18.0], [3.85, 3.85, 20.71], [1.93, 5.77, 20.71], [-1.93, 9.62, 20.71], [-5.77, 9.62, 20.71], [-1.93, 13.46, 20.71], [-3.81, 11.5, 23.44], [-0.0, 3.84, 23.29], [-3.85, 7.68, 23.43], [0.04, 15.32, 23.57], [7.64, 7.73, 26.17], [-1.92, 9.54, 26.22], [1.92, 5.76, 25.87], [5.72, 5.83, 26.12], [-5.77, 9.58, 26.08], [1.0, 7.25, 29.21], [0.06, 3.87, 28.31], [3.85, 7.69, 7.46], [-3.85, 3.85, 7.02], [-3.84, 3.85, 9.77], [-5.76, 5.76, 9.83], [5.76, 9.61, 9.82], [1.93, 9.62, 9.83], [-1.92, 5.76, 9.82], [-3.84, 3.85, 12.47], [0.01, 11.53, 12.52], [3.85, 7.69, 12.57], [0.0, 7.69, 12.56], [-0.0, 7.69, 15.28], [-1.92, 1.92, 15.28], [1.92, 13.46, 15.28], [-1.92, 5.77, 15.28], [1.92, 9.61, 15.28], [0.0, 7.69, 17.99], [3.85, 7.69, 18.0], [0.0, 11.54, 18.0], [3.85, 11.54, 18.0], [3.85, 11.54, 20.71], [1.93, 13.46, 20.71], [5.77, 9.62, 20.71], [1.93, 9.62, 20.71], [-1.93, 5.77, 20.71], [-3.88, 3.88, 23.45], [-0.01, 11.54, 23.38], [3.85, 7.7, 23.35], [-0.06, 7.76, 23.56], [0.05, 7.67, 26.16], [-1.91, 1.96, 25.92], [1.87, 13.5, 26.27], [-1.91, 5.8, 26.1], [1.91, 9.6, 26.09], [7.01, 8.14, 29.2], [-0.11, 11.54, 28.43], [-6.62, 7.12, 43.11], [-0.12, 13.04, 43.38], [-4.85, 5.93, 40.94], [-6.63, 7.12, 41.02], [-6.63, 7.12, 38.74], [-5.44, 8.89, 38.74], [-4.85, 5.94, 36.43], [-6.63, 7.12, 36.51], [-6.65, 7.13, 34.27], [-4.86, 5.94, 34.19], [-4.85, 5.94, 32.11], [-6.61, 7.11, 31.86], [-4.26, 10.67, 43.11], [-5.44, 8.89, 43.38], [-2.49, 9.48, 40.94], [-4.26, 10.67, 41.02], [-4.26, 10.67, 38.74], [4.62, 4.75, 38.74], [-2.49, 9.48, 36.43], [-4.26, 10.67, 36.51], [-4.26, 10.67, 34.3], [-2.48, 9.48, 34.18], [-2.48, 9.49, 32.11], [-4.26, 10.67, 31.85], [0.48, 2.39, 43.11], [6.98, 8.3, 43.38], [-5.45, 8.89, 40.94], [0.47, 2.38, 41.02], [0.47, 2.38, 38.74], [1.66, 4.16, 38.74], [-5.45, 8.89, 36.42], [0.47, 2.38, 36.5], [0.46, 2.36, 34.26], [-5.44, 8.9, 34.18], [-5.44, 8.9, 32.1], [0.48, 2.4, 31.81], [5.8, 6.53, 43.11], [4.62, 4.75, 43.38], [-0.12, 13.03, 40.94], [5.8, 6.53, 41.02], [5.8, 6.52, 38.74], [6.98, 8.3, 38.74], [-0.12, 13.04, 36.44], [5.8, 6.53, 36.51], [5.81, 6.55, 34.27], [-0.12, 13.03, 34.2], [-0.11, 13.03, 32.12], [5.79, 6.51, 31.86], [2.84, 5.94, 43.11], [1.66, 4.16, 43.38], [4.61, 4.75, 40.94], [2.84, 5.93, 41.02], [2.84, 5.93, 38.74], [4.02, 7.71, 38.74], [4.61, 4.75, 36.43], [2.84, 5.94, 36.51], [2.82, 5.95, 34.27], [4.61, 4.76, 34.19], [4.62, 4.75, 32.11], [2.85, 5.93, 31.83], [-0.12, 5.34, 43.11], [-1.3, 3.57, 43.38], [1.65, 4.16, 40.94], [-0.12, 5.34, 41.02], [-0.12, 5.34, 38.74], [1.07, 7.12, 38.74], [1.65, 4.16, 36.43], [-0.12, 5.34, 36.5], [-0.11, 5.36, 34.26], [1.65, 4.15, 34.19], [1.66, 4.16, 32.11], [-0.13, 5.33, 31.82], [-3.07, 4.75, 43.11], [3.43, 10.67, 43.38], [-1.3, 3.57, 40.94], [-3.08, 4.75, 41.02], [-3.08, 4.75, 38.74], [-1.89, 6.52, 38.74], [-1.3, 3.57, 36.43], [-3.08, 4.75, 36.52], [-3.08, 4.75, 34.3], [-1.3, 3.57, 34.19], [-1.3, 3.57, 32.11], [-3.08, 4.75, 31.85], [5.21, 9.49, 43.11], [4.03, 7.71, 43.38], [6.98, 8.3, 40.94], [5.2, 9.48, 41.02], [5.21, 9.48, 38.74], [-1.3, 3.57, 38.74], [6.98, 8.3, 36.42], [5.21, 9.48, 36.51], [5.22, 9.47, 34.27], [6.98, 8.3, 34.14], [6.98, 8.3, 31.92], [5.19, 9.49, 31.83], [2.25, 8.89, 43.11], [1.07, 7.12, 43.38], [4.02, 7.71, 40.94], [2.25, 8.89, 41.02], [2.25, 8.89, 38.74], [3.43, 10.67, 38.74], [4.02, 7.71, 36.42], [2.25, 8.89, 36.51], [2.23, 8.87, 34.27], [4.02, 7.71, 34.18], [4.02, 7.71, 32.1], [2.25, 8.91, 31.85], [-0.71, 8.3, 43.11], [-1.89, 6.53, 43.38], [1.06, 7.12, 40.94], [-0.71, 8.3, 41.02], [-0.71, 8.3, 38.74], [0.47, 10.07, 38.74], [1.06, 7.12, 36.42], [-0.71, 8.3, 36.51], [-0.69, 8.29, 34.27], [1.06, 7.12, 34.14], [1.06, 7.13, 31.91], [-0.72, 8.32, 31.86], [-3.67, 7.71, 43.11], [-4.85, 5.94, 43.38], [-1.9, 6.53, 40.94], [-3.67, 7.71, 41.02], [-3.67, 7.71, 38.74], [-2.48, 9.48, 38.74], [-1.89, 6.53, 36.42], [-3.67, 7.71, 36.51], [-3.67, 7.71, 34.29], [-1.9, 6.53, 34.18], [-1.89, 6.53, 32.1], [-3.67, 7.71, 31.83], [1.66, 11.85, 43.11], [0.48, 10.08, 43.38], [3.43, 10.67, 40.94], [1.65, 11.85, 41.02], [1.66, 11.85, 38.74], [-4.85, 5.93, 38.74], [3.43, 10.66, 36.43], [1.66, 11.85, 36.51], [1.66, 11.85, 34.3], [3.43, 10.66, 34.19], [3.43, 10.67, 32.12], [1.66, 11.85, 31.81], [-1.3, 11.26, 43.11], [-2.48, 9.49, 43.38], [0.47, 10.08, 40.94], [-1.3, 11.26, 41.02], [-1.3, 11.26, 38.74], [-0.12, 13.03, 38.74], [0.47, 10.07, 36.43], [-1.3, 11.26, 36.51], [-1.31, 11.26, 34.29], [0.47, 10.08, 34.19], [0.47, 10.08, 32.12], [-1.3, 11.26, 31.8]], "relaxed_positions_A": [[-3.85, 7.69, 7.46], [3.85, 3.85, 7.02], [-3.84, 11.54, 9.77], [1.93, 5.76, 9.83], [-1.93, 9.61, 9.82], [-5.76, 9.62, 9.83], [-1.92, 13.46, 9.82], [-3.84, 11.54, 12.47], [0.01, 3.84, 12.52], [-3.84, 7.69, 12.57], [0.0, 15.38, 12.56], [0.0, 0.0, 15.28], [-1.92, 9.61, 15.28], [1.92, 5.77, 15.28], [-1.92, 13.46, 15.28], [1.92, 1.92, 15.28], [-7.69, 7.69, 17.99], [-3.85, 7.69, 18.0], [0.0, 3.85, 18.0], [3.85, 3.85, 18.0], [3.85, 3.85, 20.71], [1.93, 5.77, 20.71], [-1.93, 9.62, 20.71], [-5.77, 9.62, 20.71], [-1.93, 13.46, 20.71], [-3.84, 11.53, 23.43], [-0.02, 3.98, 23.35], [-3.73, 7.7, 23.45], [0.03, 15.35, 23.56], [7.64, 7.75, 26.13], [-1.99, 9.61, 26.25], [1.87, 5.77, 25.98], [5.75, 5.82, 26.08], [-5.8, 9.61, 26.08], [1.2, 7.23, 29.35], [0.03, 3.9, 28.37], [3.85, 7.69, 7.46], [-3.85, 3.85, 7.02], [-3.84, 3.85, 9.77], [-5.76, 5.76, 9.83], [5.76, 9.61, 9.82], [1.93, 9.62, 9.83], [-1.92, 5.76, 9.82], [-3.84, 3.85, 12.47], [0.01, 11.53, 12.52], [3.85, 7.69, 12.57], [0.0, 7.69, 12.56], [0.0, 7.69, 15.28], [-1.92, 1.92, 15.28], [1.92, 13.46, 15.28], [-1.92, 5.77, 15.28], [1.92, 9.61, 15.28], [0.0, 7.69, 17.99], [3.85, 7.69, 18.0], [0.0, 11.54, 18.0], [3.85, 11.54, 18.0], [3.85, 11.54, 20.71], [1.93, 13.46, 20.71], [5.77, 9.62, 20.71], [1.93, 9.62, 20.71], [-1.93, 5.77, 20.71], [-3.87, 3.87, 23.43], [-0.01, 11.42, 23.42], [3.7, 7.7, 23.4], [-0.05, 7.72, 23.17], [-0.03, 7.69, 26.2], [-1.93, 1.96, 25.93], [1.89, 13.54, 26.19], [-1.98, 5.79, 26.19], [1.9, 9.61, 26.13], [7.06, 8.06, 29.24], [0.0, 11.53, 28.37], [-6.6, 7.1, 43.15], [-0.1, 13.02, 43.42], [-4.83, 5.92, 40.98], [-6.61, 7.1, 41.07], [-6.6, 7.1, 38.78], [-5.42, 8.88, 38.78], [-4.83, 5.91, 36.47], [-6.6, 7.1, 36.56], [-6.62, 7.11, 34.3], [-4.83, 5.91, 34.24], [-4.83, 5.91, 32.14], [-6.59, 7.09, 31.96], [-4.24, 10.65, 43.15], [-5.42, 8.88, 43.42], [-2.47, 9.47, 40.98], [-4.24, 10.65, 41.07], [-4.24, 10.65, 38.78], [4.64, 4.73, 38.78], [-2.46, 9.47, 36.47], [-4.24, 10.65, 36.56], [-4.24, 10.65, 34.32], [-2.46, 9.47, 34.24], [-2.46, 9.47, 32.15], [-4.24, 10.65, 31.91], [0.5, 2.37, 43.15], [7.0, 8.29, 43.42], [-5.42, 8.88, 40.98], [0.49, 2.37, 41.07], [0.5, 2.37, 38.78], [1.68, 4.14, 38.78], [-5.42, 8.88, 36.47], [0.5, 2.37, 36.56], [0.49, 2.34, 34.3], [-5.42, 8.88, 34.23], [-5.41, 8.87, 32.14], [0.5, 2.37, 31.91], [5.82, 6.51, 43.15], [4.64, 4.74, 43.42], [-0.1, 13.02, 40.98], [5.82, 6.51, 41.07], [5.82, 6.51, 38.78], [7.0, 8.28, 38.78], [-0.1, 13.02, 36.47], [5.82, 6.51, 36.56], [5.84, 6.53, 34.3], [-0.1, 13.02, 34.24], [-0.1, 13.01, 32.16], [5.82, 6.5, 31.96], [2.86, 5.92, 43.15], [1.68, 4.15, 43.42], [4.63, 4.74, 40.98], [2.86, 5.92, 41.07], [2.86, 5.92, 38.78], [4.05, 7.69, 38.78], [4.64, 4.73, 36.47], [2.86, 5.92, 36.56], [2.85, 5.94, 34.31], [4.64, 4.74, 34.24], [4.64, 4.73, 32.16], [2.88, 5.91, 31.96], [-0.09, 5.33, 43.15], [-1.28, 3.55, 43.42], [1.68, 4.14, 40.98], [-0.1, 5.33, 41.07], [-0.1, 5.33, 38.78], [1.09, 7.1, 38.78], [1.68, 4.14, 36.47], [-0.09, 5.32, 36.56], [-0.08, 5.35, 34.31], [1.68, 4.14, 34.24], [1.69, 4.14, 32.16], [-0.1, 5.31, 31.93], [-3.05, 4.74, 43.15], [3.45, 10.65, 43.42], [-1.28, 3.55, 40.98], [-3.06, 4.74, 41.07], [-3.05, 4.73, 38.78], [-1.87, 6.51, 38.78], [-1.28, 3.55, 36.47], [-3.05, 4.73, 36.56], [-3.05, 4.74, 34.32], [-1.28, 3.55, 34.24], [-1.28, 3.55, 32.16], [-3.05, 4.73, 31.91], [5.23, 9.47, 43.15], [4.05, 7.7, 43.42], [7.0, 8.29, 40.98], [5.22, 9.47, 41.07], [5.23, 9.47, 38.78], [-1.28, 3.55, 38.78], [7.01, 8.29, 36.48], [5.23, 9.47, 36.56], [5.24, 9.44, 34.31], [7.01, 8.28, 34.22], [7.01, 8.28, 32.01], [5.22, 9.47, 31.93], [2.27, 8.88, 43.15], [1.09, 7.1, 43.42], [4.04, 7.69, 40.98], [2.27, 8.88, 41.07], [2.27, 8.88, 38.78], [3.45, 10.65, 38.78], [4.05, 7.69, 36.46], [2.27, 8.87, 36.56], [2.26, 8.85, 34.3], [4.05, 7.69, 34.23], [4.05, 7.69, 32.14], [2.28, 8.89, 31.98], [-0.69, 8.29, 43.15], [-1.87, 6.51, 43.42], [1.08, 7.1, 40.98], [-0.69, 8.29, 41.07], [-0.69, 8.28, 38.78], [0.5, 10.06, 38.78], [1.09, 7.09, 36.5], [-0.69, 8.28, 36.56], [-0.67, 8.27, 34.3], [1.09, 7.1, 34.23], [1.09, 7.1, 31.98], [-0.69, 8.29, 31.96], [-3.64, 7.7, 43.15], [-4.83, 5.92, 43.42], [-1.87, 6.51, 40.98], [-3.65, 7.69, 41.07], [-3.65, 7.69, 38.78], [-2.46, 9.47, 38.78], [-1.87, 6.51, 36.47], [-3.64, 7.69, 36.56], [-3.65, 7.69, 34.32], [-1.87, 6.51, 34.23], [-1.88, 6.51, 32.14], [-3.64, 7.69, 31.9], [1.68, 11.84, 43.15], [0.5, 10.06, 43.42], [3.45, 10.65, 40.98], [1.67, 11.84, 41.07], [1.68, 11.83, 38.78], [-4.83, 5.92, 38.78], [3.46, 10.65, 36.47], [1.68, 11.83, 36.56], [1.68, 11.84, 34.32], [3.46, 10.64, 34.24], [3.46, 10.65, 32.16], [1.68, 11.83, 31.87], [-1.28, 11.25, 43.15], [-2.46, 9.47, 43.42], [0.49, 10.06, 40.98], [-1.28, 11.24, 41.07], [-1.28, 11.24, 38.78], [-0.1, 13.02, 38.78], [0.5, 10.06, 36.47], [-1.28, 11.24, 36.56], [-1.27, 11.24, 34.32], [0.5, 10.06, 34.24], [0.5, 10.06, 32.16], [-1.28, 11.24, 31.87]], "largest_force_eV_per_A": 0.058}, "notes_on_the_results": {"known_limit": "Against measurements of liquid metals on crystals with a gap, this method's works of separation did worse than predicting no change. They are those of ideal, clean faces, and can be many times the measured ones, above all on diamond, SiC and nitrides. Our DFT code often warns that a k-mesh, which is shifted off Γ, lacks the crystal's symmetry. For 107 bulk crystals with that warning, the HSE06 gaps were within 0.1 eV of VASP's. Its effect on the slabs is untested. ", "warnings": ["Cs₂TeBr₆'s bare levels, and so the dipole, are those of its partly filled plane, and may be far from a real surface's. So may the line-up, where the crystals hardly bond.", "The joined cell has rearranged, moving an atom of Br in Cs₂TeBr₆ by 1.4 Å, and another search could end elsewhere."]}, "run_times": ["structure search with the learned potential PET-MAD and D3 (228 atoms): 251 s on 16 vCPUs (AMD EPYC).", "r²SCAN+rVV10 potentials and edges of a bulk crystal in our DFT code (9 atoms): 5 s on 16 vCPUs (AMD EPYC).", "HSE06 band edges of a bulk crystal in our DFT code (9 atoms): 14 s on 16 vCPUs (AMD EPYC).", "r²SCAN+rVV10 relaxation of a slab in our DFT code, 3 runs (72 to 228 atoms): 52 to 2,523 s each on 16 vCPUs (AMD EPYC, Intel Xeon).", "r²SCAN+rVV10 single point of a slab in our DFT code (228 atoms): 611 s on 60 vCPUs (Intel Xeon).", "r²SCAN+rVV10 single point of a slab in our DFT code, 2 runs (72 to 156 atoms): 155 to 222 s each on 16 vCPUs (AMD EPYC)."]}